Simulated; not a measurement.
{"material": "Cmcm Pd₃S(001) on I4₁/amd TiO₂(101)", "family": "metals on semiconductors and insulators", "design": {"substrate": "TiO2 I4_1/amd", "film": "Pd3S", "fit": 1}, "method": "One abrupt interface between two stoichiometric slabs in vacuum, at 0 K, with the film strained to the substrate. Indices are on the axes of each space group's standard setting. Each crystal was relaxed beforehand in r²SCAN+rVV10 in VASP. The learned potential PET-MAD ranked its faces and endings, and with D3 chose the arrangement, and but for magnetic metals and some other magnets set the film's thinning and inner displacements and each slab's far face, which DFT holds as they are. r²SCAN+rVV10 in our DFT code (PAW, 480 eV, dipole correction) relaxed up to 6 Å on each side of the interface, and the same atoms of each slab alone, for up to three pairs of endings. The values are those of the pair with the highest work of separation less the cost of its two cuts, which is the potential's less what the bare slabs gain in DFT. Band edges are those of the unstrained bulk crystals in HSE06, plus any spin–orbit shift from r²SCAN in VASP, lined up by the atoms' potentials in each slab's middle, and followed to the interface along any field there.", "check_against_measurements": {"summary": "The barriers were compared with published measurements on 249 pairs, whatever face was measured and with a pair's two barriers related by its measured gap, and were 0.45 eV off for electrons and 0.53 for holes (root mean square), with the largest misses on wide gaps. Their differences between two substrates under one metal beat predicting none, though for electrons only narrowly without the gaps of over 5 eV, but those between two metals on one substrate didn't: they were 0.44 eV off against 0.38, though 70% of those measured at 0.2 eV or more had the right sign. The works were compared with those of 62 pairs, mostly from liquid drops on ceramics or glass and then raised by 28% (the median by which the solid metals' calculated surface energies exceed their liquids' measured surface tensions), and were 0.76 J/m² too high on average, most of all on nitrides, SiC and diamond, and their differences were worse than predicting none (1.04 against 0.54 J/m²). The dipole is unchecked. Where two metals' barriers were calculated to differ by 0.65 eV or more, the measured difference was typically a third of that, so a ranking of metals is the calculation's, and may not hold in real contacts. The 25 electron barriers that were calculated at 0.6 eV or less, with 1.5 eV or more for holes, were 0.5 eV too low on average. About a fifth of the library was added after this comparison: most of its magnets, ordered alloys and semimetals, every crystal of over 24 atoms, and those with Pr, Nd or a noble gas. Eleven electron barriers with those metals, seven of them Cr's, were then 0.77 eV off, or 0.43 without Cr on BN, which was 2.2 eV too low. Three more were stopped unfinished.", "properties": {"electron barrier": {"bar": "missed, with an error in a change of substrate of 0.63 eV, against a bar of 0.40 and 1.31 for predicting no change", "least_change_taken_as_resolved": "0.65 eV"}, "hole barrier": {"bar": "missed, with an error in a change of substrate of 0.80 eV, against a bar of 0.40 and 1.71 for predicting no change", "least_change_taken_as_resolved": "0.8 eV"}}, "failed": {"a barrier's change between two metals on one substrate": "an error of 0.44 eV, against a bar of 0.40 and 0.38 for predicting no change", "work of separation": "an error in a change of 1.04 J/m², against a bar of 0.45 and 0.54 for predicting no change"}}, "known_limit": "Against measurements of liquid metals on crystals with a gap, this method's works of separation did worse than predicting no change. They are those of ideal, clean faces, and can be many times the measured ones, above all on diamond, SiC and nitrides. Our DFT code often warns that a k-mesh, which is shifted off Γ, lacks the crystal's symmetry. For 107 bulk crystals with that warning, the HSE06 gaps were within 0.1 eV of VASP's. Its effect on the slabs is untested.", "warnings": ["Nothing tests how far the two crystals would react in time, or whether this interface could be grown. Other faces, endings or oxygen contents can give very different values."], "caution": "Some of these results are doubtful; see the notes after them.", "substrate": {"formula": "TiO2", "space_group": "I4_1/amd", "lattice_lengths_A": [3.785, 3.785, 9.516], "face": "(101)", "cells_in_the_ending": 1, "outer_planes_before_relaxing": "O, TiO at 0.8 Å, TiO at 1.5 Å, O at 2.3 Å", "on_the_relaxed_bare_face": "each element's outermost atom lies at a depth of 0.0 Å for O and 0.8 Å for Ti", "hse06_gap_eV": 3.59, "r2scan_rvv10_gap_without_spin_orbit_coupling_eV": 2.48, "spin_orbit_coupling_included": false, "bare_ionisation_energy_eV": 8.53, "bare_electron_affinity_eV": 4.94}, "film": {"formula": "Pd3S", "space_group": "Cmcm", "lattice_lengths_A": [7.367, 5.358, 6.299], "face": "(001)", "cells_in_the_ending": 1, "outer_planes_before_relaxing": "Pd, Pd₂S at 1.6 Å", "on_the_relaxed_bare_face": "each element's outermost atom lies at a depth of 0.0 Å for Pd and 0.4 Å for S", "note": "The lattice lengths are the unstrained crystal's, and the bare levels the strained film's.", "bare_work_function_eV": 4.86}, "fit": "4 cells of Pd₃S(001) on 4 of TiO₂(101), with [010] along [1-1-1], in 77.5 Å² and 208 atoms; the film is strained by +2.0% and −3.7% in the plane and +1.7% along its normal", "values": {"electron_barrier_eV": 0.23, "hole_barrier_eV": 3.36, "work_of_separation_J_per_m2": 0.78, "shortest_distance_across_A": 2.12, "interface_dipole_eV": -0.31}, "standard_errors": {"electron_barrier_eV": 0.2, "hole_barrier_eV": 0.2, "interface_dipole_eV": 0.2}, "definitions": {"electron_barrier_eV": "The substrate's conduction edge less the Fermi level.", "hole_barrier_eV": "The Fermi level less the substrate's valence edge.", "work_of_separation_J_per_m2": "The energy to part the interface into two relaxed slabs, with the film still strained.", "shortest_distance_across_A": "The shortest distance between an atom of the substrate and one of the film.", "interface_dipole_eV": "How far joining raises the film's levels against the substrate's, from where a common vacuum level puts them.", "standard_errors": "Rough allowances for tied endings, a field in a slab, charge in r²SCAN's bands or a semimetal's gap on the k-mesh. They aren't statistical, and leave out the method's own error."}, "search": ["the learned potential PET-MAD, with D3's dispersion, relaxed 32 placings of 2 pairs of endings, and has a work of separation of 0.73 J/m² for this one", "TiO₂ ends, before relaxing and in one cell of its face, in O, TiO at 0.8 Å, TiO at 1.5 Å, O at 2.3 Å", "Pd₃S ends, before relaxing and in one cell of its face, in Pd, Pd₂S at 1.6 Å"], "other_endings": ["in the same DFT with Pd₃S ending in Pd₂S, Pd at 1.6 Å, which ranks 0.26 J/m² behind: electron barrier 0.46 eV, hole barrier 3.13 eV, dipole +0.04 eV and work of separation 0.51 J/m², with a bare work function of 5.45 eV for Pd₃S and Pd–O nearest across (its joined cell's furthest atom, of Pd, moved 0.35 Å; less sure, for charge in r²SCAN's own bands)"], "bonding": "shortest distance across 2.12 Å (Pd–O, the film's atom first); contacts within 1.17 times their covalent radii and 0.7 Å of both atoms' shortest: Pd–O 6.4 per nm² at 2.12–2.28 Å, Pd–Ti 2.6 per nm² at 2.72–2.79 Å", "structure": {"cell_A": [[1.893, 5.121, 0.0], [-13.249, 5.121, 0.0], [0.0, 0.0, 46.08]], "symbols": "O Ti O O Ti O O Ti O O Ti O O Ti O O Ti O O Ti O O Ti O O Ti O O Ti O O Ti O O Ti O O Ti O O Ti O O Ti O O Ti O O Ti O O Ti O O Ti O O Ti O O Ti O O Ti O O Ti O O Ti O O Ti O O Ti O O Ti O O Ti O O Ti O O Ti O O Ti O O Ti O O Ti O O Ti O O Ti O O Ti O O Ti O O Ti O O Ti O O Ti O O Ti O O Ti O O Ti O O Ti O O Ti O O Ti O O Ti O O Ti O Pd Pd S Pd Pd Pd S Pd Pd Pd S Pd Pd Pd S Pd Pd Pd S Pd Pd Pd S Pd Pd Pd S Pd Pd Pd S Pd Pd Pd S Pd Pd Pd S Pd Pd Pd S Pd Pd Pd S Pd Pd Pd S Pd Pd Pd S Pd Pd Pd S Pd Pd Pd S Pd", "substrate_atoms": 144, "positions_from_the_learned_potential_A": [[-9.47, 6.07, 6.82], [-9.47, 7.68, 7.67], [-7.57, 8.18, 7.45], [-11.36, 4.52, 8.22], [-9.47, 4.89, 8.24], [-9.47, 6.75, 9.18], [-9.46, 4.5, 10.28], [-9.46, 6.26, 11.08], [-7.57, 6.66, 11.2], [-9.46, 8.14, 11.76], [-7.57, 8.51, 11.9], [-9.46, 5.23, 12.64], [-7.57, 8.17, 13.81], [-9.46, 4.9, 14.54], [-7.57, 5.26, 14.69], [-9.46, 6.74, 15.27], [-7.57, 7.11, 15.42], [-9.46, 3.83, 16.15], [-7.57, 6.77, 17.33], [-7.57, 8.62, 18.06], [-9.46, 8.99, 18.2], [-9.46, 5.34, 18.79], [-7.57, 5.71, 18.94], [-7.57, 7.55, 19.67], [-7.57, 5.38, 20.84], [-7.57, 7.22, 21.58], [-9.46, 7.56, 21.73], [-9.46, 3.94, 22.27], [-9.46, 9.45, 22.39], [-7.58, 6.11, 23.21], [-9.43, 8.99, 24.32], [-7.56, 5.75, 25.16], [-9.44, 6.1, 25.32], [-7.56, 7.57, 26.08], [-9.47, 8.08, 25.86], [-11.37, 4.61, 26.67], [-5.68, 6.07, 6.82], [-5.68, 7.68, 7.67], [-5.68, 3.06, 7.45], [-7.57, 4.52, 8.22], [-5.69, 4.89, 8.24], [-5.68, 6.75, 9.18], [-5.68, 4.5, 10.28], [-5.67, 6.26, 11.08], [-3.79, 6.66, 11.2], [-7.57, 3.02, 11.76], [-5.68, 3.39, 11.9], [-5.68, 5.23, 12.64], [-5.68, 3.05, 13.81], [-5.68, 4.9, 14.54], [-3.79, 5.26, 14.69], [-5.68, 6.74, 15.27], [-3.79, 7.11, 15.42], [-5.68, 3.83, 16.15], [-3.79, 6.77, 17.33], [-5.68, 3.5, 18.06], [-7.57, 3.86, 18.2], [-5.68, 5.34, 18.79], [-3.79, 5.71, 18.94], [-5.68, 2.43, 19.67], [-3.79, 5.38, 20.84], [-3.79, 7.22, 21.58], [-5.68, 7.57, 21.73], [-5.68, 3.94, 22.3], [-7.57, 4.33, 22.38], [-3.78, 6.1, 23.19], [-7.65, 3.89, 24.33], [-3.77, 5.75, 25.13], [-5.67, 6.18, 25.16], [-5.67, 2.43, 26.01], [-7.54, 2.92, 25.84], [-7.32, 4.61, 26.67], [-0.0, 0.95, 6.82], [-0.0, 2.56, 7.67], [-11.36, 8.18, 7.45], [-0.0, 4.52, 8.22], [-11.36, 10.01, 8.24], [-0.0, 1.63, 9.18], [-11.36, 9.62, 10.28], [0.0, 1.14, 11.08], [-11.36, 6.66, 11.2], [-0.0, 3.02, 11.76], [-11.36, 8.51, 11.9], [-0.0, 0.11, 12.64], [-11.36, 8.17, 13.81], [-11.36, 10.02, 14.54], [-11.36, 5.26, 14.69], [-0.0, 1.62, 15.27], [-11.36, 7.11, 15.42], [-11.36, 8.95, 16.15], [-11.36, 6.77, 17.33], [-11.36, 8.62, 18.06], [0.0, 3.86, 18.2], [-0.0, 0.22, 18.79], [-11.36, 5.71, 18.94], [-11.36, 7.55, 19.67], [-11.36, 5.38, 20.84], [-11.36, 7.22, 21.58], [0.0, 2.45, 21.73], [-11.35, 9.06, 22.29], [0.01, 4.32, 22.38], [-11.36, 6.1, 23.22], [0.04, 3.89, 24.32], [-11.36, 5.74, 25.18], [-0.02, 1.01, 25.28], [-11.35, 7.6, 25.95], [-0.05, 2.96, 25.87], [-0.14, 4.62, 26.67], [-1.9, 6.07, 6.82], [-3.79, 2.56, 7.67], [-1.89, 3.06, 7.45], [-3.79, 4.52, 8.22], [-1.9, 4.89, 8.24], [-3.79, 1.63, 9.18], [-1.89, 4.5, 10.28], [-1.89, 6.26, 11.08], [-1.89, 1.54, 11.2], [-3.79, 3.02, 11.76], [-1.89, 3.39, 11.9], [-1.89, 5.23, 12.64], [-1.89, 3.05, 13.81], [-1.89, 4.9, 14.54], [0.0, 5.26, 14.69], [-3.79, 1.62, 15.27], [-1.89, 1.99, 15.42], [-1.89, 3.83, 16.15], [-1.89, 1.65, 17.33], [-1.89, 3.5, 18.06], [-3.79, 3.86, 18.2], [-1.89, 5.34, 18.79], [0.0, 5.71, 18.94], [-1.89, 2.43, 19.67], [0.0, 5.38, 20.84], [-1.89, 2.1, 21.58], [-3.78, 2.45, 21.72], [-1.89, 3.93, 22.3], [-3.78, 4.32, 22.38], [-1.89, 0.99, 23.2], [-3.8, 3.87, 24.29], [-0.0, 5.75, 25.12], [-1.91, 6.13, 25.2], [-1.92, 2.49, 25.95], [-3.82, 2.95, 25.83], [-3.85, 4.61, 26.65], [-9.96, 5.99, 39.05], [-7.4, 5.01, 39.08], [-8.03, 7.25, 39.26], [-11.72, 7.5, 37.58], [-6.84, 6.48, 35.98], [-9.4, 7.46, 35.98], [-8.77, 5.2, 35.97], [-11.73, 7.48, 34.38], [-9.97, 5.9, 32.86], [-7.4, 4.92, 32.71], [-8.06, 7.17, 32.81], [-11.59, 7.48, 31.19], [-6.91, 6.43, 29.89], [-9.41, 7.42, 29.41], [-8.8, 5.16, 29.58], [-12.0, 7.28, 28.15], [-5.7, 7.27, 39.05], [-3.14, 6.29, 39.08], [-5.66, 3.41, 39.26], [-9.35, 3.66, 37.58], [-4.48, 2.64, 35.98], [-7.04, 3.62, 35.98], [-4.51, 6.48, 35.97], [-9.36, 3.63, 34.38], [-5.73, 7.19, 32.73], [-3.2, 6.21, 32.87], [-5.68, 3.34, 32.76], [-9.44, 3.65, 31.22], [-4.49, 2.65, 29.34], [-7.05, 3.52, 29.78], [-4.5, 6.43, 29.5], [-9.22, 3.58, 28.04], [-3.33, 3.43, 39.05], [-0.77, 2.45, 39.08], [-1.41, 4.69, 39.26], [-5.1, 4.94, 37.58], [-0.22, 3.92, 35.98], [-2.78, 4.9, 35.98], [-2.15, 2.64, 35.97], [-5.1, 4.92, 34.38], [-3.35, 3.34, 32.87], [-0.79, 2.37, 32.72], [-1.44, 4.62, 32.8], [-4.98, 4.86, 31.14], [-0.25, 3.84, 29.78], [-2.74, 4.92, 29.43], [-2.21, 2.65, 29.64], [-5.56, 5.16, 27.99], [0.93, 4.71, 39.05], [-9.76, 8.85, 39.08], [-12.29, 5.97, 39.26], [-2.73, 1.1, 37.58], [-11.1, 5.2, 35.98], [-0.41, 1.06, 35.98], [-11.14, 9.04, 35.97], [-2.74, 1.07, 34.38], [0.89, 4.65, 32.72], [-9.8, 8.78, 32.86], [-12.31, 5.91, 32.78], [-1.0, 6.23, 31.21], [-11.12, 5.13, 29.63], [-0.4, 0.94, 30.03], [-11.17, 9.0, 29.5], [-2.34, 1.06, 28.11]], "relaxed_positions_A": [[-9.47, 6.07, 6.82], [-9.47, 7.68, 7.67], [-7.57, 8.18, 7.45], [-11.36, 4.52, 8.22], [-9.47, 4.89, 8.24], [-9.47, 6.75, 9.18], [-9.46, 4.5, 10.28], [-9.46, 6.26, 11.08], [-7.57, 6.66, 11.2], [-9.46, 8.14, 11.76], [-7.57, 8.51, 11.9], [-9.46, 5.23, 12.64], [-7.57, 8.17, 13.81], [-9.46, 4.9, 14.54], [-7.57, 5.26, 14.69], [-9.46, 6.74, 15.27], [-7.57, 7.11, 15.42], [-9.46, 3.83, 16.15], [-7.57, 6.77, 17.33], [-7.57, 8.62, 18.06], [-9.46, 8.99, 18.2], [-9.46, 5.34, 18.79], [-7.57, 5.71, 18.94], [-7.57, 7.55, 19.67], [-7.57, 5.38, 20.84], [-7.57, 7.22, 21.58], [-9.47, 7.57, 21.72], [-9.47, 3.94, 22.27], [-9.46, 9.45, 22.41], [-7.58, 6.12, 23.2], [-9.41, 8.99, 24.33], [-7.55, 5.78, 25.17], [-9.45, 6.11, 25.33], [-7.56, 7.59, 26.1], [-9.47, 8.09, 25.89], [-11.4, 4.63, 26.67], [-5.68, 6.07, 6.82], [-5.68, 7.68, 7.67], [-5.68, 3.06, 7.45], [-7.57, 4.52, 8.22], [-5.69, 4.89, 8.24], [-5.68, 6.75, 9.18], [-5.68, 4.5, 10.28], [-5.67, 6.26, 11.08], [-3.79, 6.66, 11.2], [-7.57, 3.02, 11.76], [-5.68, 3.39, 11.9], [-5.68, 5.23, 12.64], [-5.68, 3.05, 13.81], [-5.68, 4.9, 14.54], [-3.79, 5.26, 14.69], [-5.68, 6.74, 15.27], [-3.79, 7.11, 15.42], [-5.68, 3.83, 16.15], [-3.79, 6.77, 17.33], [-5.68, 3.5, 18.06], [-7.57, 3.86, 18.2], [-5.68, 5.34, 18.79], [-3.79, 5.71, 18.94], [-5.68, 2.43, 19.67], [-3.79, 5.38, 20.84], [-3.79, 7.22, 21.58], [-5.68, 7.58, 21.72], [-5.69, 3.93, 22.32], [-7.58, 4.34, 22.41], [-3.78, 6.12, 23.18], [-7.68, 3.92, 24.35], [-3.77, 5.78, 25.13], [-5.67, 6.23, 25.15], [-5.67, 2.45, 26.02], [-7.54, 2.96, 25.89], [-7.25, 4.66, 26.66], [-0.0, 0.95, 6.82], [-0.0, 2.56, 7.67], [-11.36, 8.18, 7.45], [-0.0, 4.52, 8.22], [-11.36, 10.01, 8.24], [-0.0, 1.63, 9.18], [-11.36, 9.62, 10.28], [0.0, 1.14, 11.08], [-11.36, 6.66, 11.2], [0.0, 3.02, 11.76], [-11.36, 8.51, 11.9], [0.0, 0.11, 12.64], [-11.36, 8.17, 13.81], [-11.36, 10.02, 14.54], [-11.36, 5.26, 14.69], [0.0, 1.62, 15.27], [-11.36, 7.11, 15.42], [-11.36, 8.95, 16.15], [-11.36, 6.77, 17.33], [-11.36, 8.62, 18.06], [0.0, 3.86, 18.2], [0.0, 0.22, 18.79], [-11.36, 5.71, 18.94], [-11.36, 7.55, 19.67], [-11.36, 5.38, 20.84], [-11.36, 7.22, 21.58], [0.0, 2.46, 21.72], [-11.35, 9.06, 22.29], [0.0, 4.32, 22.42], [-11.36, 6.11, 23.21], [0.08, 3.91, 24.33], [-11.35, 5.76, 25.18], [-0.02, 1.02, 25.29], [-11.35, 7.61, 25.95], [-0.06, 2.97, 25.91], [-0.18, 4.64, 26.67], [-1.9, 6.07, 6.82], [-3.79, 2.56, 7.67], [-1.89, 3.06, 7.45], [-3.79, 4.52, 8.22], [-1.9, 4.89, 8.24], [-3.79, 1.63, 9.18], [-1.89, 4.5, 10.28], [-1.89, 6.26, 11.08], [-1.89, 1.54, 11.2], [-3.79, 3.02, 11.76], [-1.89, 3.39, 11.9], [-1.89, 5.23, 12.64], [-1.89, 3.05, 13.81], [-1.89, 4.9, 14.54], [0.0, 5.26, 14.69], [-3.79, 1.62, 15.27], [-1.89, 1.99, 15.42], [-1.89, 3.83, 16.15], [-1.89, 1.65, 17.33], [-1.89, 3.5, 18.06], [-3.79, 3.86, 18.2], [-1.89, 5.34, 18.79], [0.0, 5.71, 18.94], [-1.89, 2.43, 19.67], [0.0, 5.38, 20.84], [-1.89, 2.1, 21.58], [-3.79, 2.47, 21.7], [-1.89, 3.93, 22.31], [-3.79, 4.32, 22.4], [-1.9, 1.0, 23.19], [-3.79, 3.89, 24.3], [-0.0, 5.76, 25.13], [-1.91, 6.16, 25.19], [-1.92, 2.52, 25.94], [-3.81, 2.97, 25.85], [-3.86, 4.63, 26.64], [-9.94, 6.05, 39.06], [-7.38, 5.06, 39.09], [-8.02, 7.3, 39.27], [-11.71, 7.55, 37.6], [-6.83, 6.53, 35.99], [-9.39, 7.52, 36.0], [-8.76, 5.26, 35.98], [-11.72, 7.53, 34.4], [-9.98, 5.93, 32.81], [-7.41, 4.93, 32.75], [-8.06, 7.21, 32.83], [-11.64, 7.49, 31.2], [-6.9, 6.45, 29.85], [-9.41, 7.44, 29.47], [-8.82, 5.16, 29.59], [-11.91, 7.3, 28.1], [-5.69, 7.33, 39.06], [-3.13, 6.34, 39.09], [-5.65, 3.46, 39.27], [-9.34, 3.71, 37.6], [-4.47, 2.69, 35.99], [-7.02, 3.68, 36.0], [-4.5, 6.54, 35.98], [-9.35, 3.69, 34.4], [-5.73, 7.21, 32.75], [-3.18, 6.23, 32.84], [-5.68, 3.38, 32.8], [-9.43, 3.65, 31.24], [-4.51, 2.69, 29.44], [-7.05, 3.56, 29.82], [-4.5, 6.46, 29.53], [-9.21, 3.55, 28.04], [-3.32, 3.49, 39.06], [-0.76, 2.5, 39.09], [-1.4, 4.74, 39.27], [-5.08, 4.99, 37.6], [-0.21, 3.97, 35.99], [-2.77, 4.96, 36.0], [-2.14, 2.7, 35.98], [-5.09, 4.97, 34.4], [-3.35, 3.37, 32.83], [-0.8, 2.37, 32.74], [-1.43, 4.66, 32.82], [-5.01, 4.91, 31.19], [-0.25, 3.87, 29.72], [-2.75, 4.95, 29.5], [-2.22, 2.66, 29.6], [-5.5, 5.12, 28.05], [0.94, 4.77, 39.06], [-9.75, 8.91, 39.09], [-12.28, 6.02, 39.27], [-2.72, 1.15, 37.6], [-11.09, 5.25, 35.99], [-0.4, 1.11, 36.0], [-11.13, 9.1, 35.98], [-2.72, 1.13, 34.4], [0.89, 4.65, 32.72], [-9.8, 8.8, 32.84], [-12.3, 5.95, 32.81], [-0.95, 6.23, 31.2], [-11.13, 5.15, 29.65], [-0.41, 1.01, 29.9], [-11.17, 9.0, 29.51], [-2.45, 1.06, 28.07]], "largest_force_eV_per_A": 0.033}, "notes_on_the_results": {"warnings": ["The Fermi level has reached r²SCAN's own conduction band, whose carriers hold it back, so the barriers are less sure. The edges are read just behind the relaxed atoms.", "Alone, the slab of Pd₃S has rearranged, moving an atom of Pd by 1.5 Å. Its bare levels are that slab's, and the work is measured against it."]}, "run_times": ["structure search with the learned potential PET-MAD and D3 (208 atoms): 388 s on 16 vCPUs (AMD EPYC).", "r²SCAN+rVV10 potentials and edges of a bulk crystal in our DFT code (6 atoms): 7 s on 16 vCPUs (Intel Xeon).", "HSE06 band edges of a bulk crystal in our DFT code (6 atoms): 8 s on 16 vCPUs (AMD EPYC).", "r²SCAN+rVV10 relaxation of a slab in our DFT code, 5 runs (64 to 208 atoms): 118 to 1,811 s each on 16 vCPUs (AMD EPYC, Intel Xeon).", "r²SCAN+rVV10 single point of a slab in our DFT code, 5 runs (64 to 208 atoms): 78 to 1,245 s each on 16 vCPUs (Intel Xeon)."]}